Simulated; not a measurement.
{"series": "Pairs of Ge on a site of Ga with a defect between the sites in β-Ga2O3, at the charge +2", "what_changes": "the partner", "about": "These values are gathered from the members' own records, and the series may have further members that aren't given here. A pair of members is compared in the methods that have both. The methods disagree on it if two put it in opposite orders, each by more than any stated margin, and it's otherwise too close to tell if one is within that margin. Signs are counted likewise. A percentage is null where the mean size is within the margin. Agreement between methods doesn't show that they're right.", "quantities": [{"quantity": "the relaxation volume with the Fermi level tied to the conduction band's edge, in Å³", "methods_and_checks": ["Plane-wave PAW DFT, from supercells' stresses, with each method on its own lattice. Against measurements, and as a share of their mean size, HSE06 missed the volumes of 12 dopants in Si, Ge, GaAs and diamond by 20% on average, the pressure shifts of 16 levels in Si, Ge, GaAs and InP by 19%, and the traceless dipoles of 6 defects in Si and diamond by 26%, with every clear sign right. Most of those levels' shifts are largely the band's own. No other host was checked, and so no oxide or nitride."], "members": [{"member": "an interstitial H", "note": "In the search this pair lay above its separated parts at every Fermi level, so it isn't bound, and would last only while they can't move.", "HSE06": 16.8, "DD-r²SCAN": 16.2, "r²SCAN": 16.3}, {"member": "an interstitial O", "note": "In the search this pair lay above its separated parts at every Fermi level, so it isn't bound, and would last only while they can't move.", "HSE06": 23.8, "DD-r²SCAN": 23.0, "r²SCAN": 22.9}], "agreement": {"margin": 0.7, "all methods": {"on_each_member's_sign": {"agree": 2, "disagree": 0}, "on_each_pair's_order": {"agree": 1, "disagree": 0}}, "DD-r²SCAN against HSE06": {"on_each_member's_sign": {"agree": 2, "disagree": 0}, "on_each_pair's_order": {"agree": 1, "disagree": 0}, "mean_difference": -0.7, "mean_absolute_difference_as_percent_of_the_mean_size": 3.4, "mean_absolute_difference_in_changes_between_members_as_percent_of_their_mean_size": 2.9}, "r²SCAN against HSE06": {"on_each_member's_sign": {"agree": 2, "disagree": 0}, "on_each_pair's_order": {"agree": 1, "disagree": 0}, "mean_difference": -0.7, "mean_absolute_difference_as_percent_of_the_mean_size": 3.4, "mean_absolute_difference_in_changes_between_members_as_percent_of_their_mean_size": 5.7}}}]}